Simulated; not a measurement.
{"subject": "Segregation of H to the (10-12)[1-210] symmetric tilt boundary of Ru (hcp)", "series": ["Guests at the (10-12)[1-210] symmetric tilt boundary of Ru (hcp), in which the guest changes", "H at the grain boundaries of Ru (hcp), in which the boundary changes", "H at the (10-12)[1-210] symmetric tilt boundary of hcp metals, in which the host changes"], "method": "Plane-wave PAW r²SCAN, at a cutoff of 510 eV, with no spin–orbit coupling, zero-point energy or entropy. The periodic cell has 128 sites and one guest for every 0.69 nm² of the boundary, 8.3 Å from its images. Its size is fixed, and its second boundary, whose atoms are held, is 12.7 Å away. The learned potential PET-MAD proposed forms at the boundary from 55 starts. r²SCAN relaxed 7 of those forms, mostly the likeliest to be lowest. The perfect crystal, in a cell of 96 sites, was searched likewise. The starts had the guest both on sites and in holes, and an atom that it replaces goes to the perfect crystal. A guest beside a vacancy wasn't tried, and a large one may lie lower there. Relaxations ran to 0.015 eV/Å, looser than the program's default, on 6 k-points with a Gaussian smearing of 0.25 eV. Each energy is a single point on 36 k-points, at a smearing of 0.15 eV, with a search for lower electronic states, extrapolated to no smearing. In those the program solves a few k-points and interpolates to the rest, which isn't its default, and the search's trials take a coarser mesh. The other cells' meshes are about as dense. The other methods are such single points on r²SCAN's lowest structures, scaled to their own volume of Ru: PBEsol (480 eV, lengths × 0.9954) and RPBE (480 eV, lengths × 1.0116). Neighbours are an element's atoms up to 1.25 times as far as its nearest. A segregation energy is a form's energy less that of the guest's lowest form in the perfect crystal, so a negative one means that the boundary binds it. Whether the guest would dissolve or precipitate isn't tested.", "known_errors": "In our tests on 14 cases in metals, twice the area moved the lowest segregation energy by 0.04 eV on average (6% of the mean size, and at most 0.20 eV), and the change in the work of separation by 0.05 eV on average (5% of the mean size, and at most 0.39 eV). Harder searches on other potentials found a form over 0.05 eV lower, in the bulk or at the boundary, in none of 40 random cases, and on the faces in 1 of 40.", "lab_check": "This sort missed its lab check, of segregation energies in metals. Differences between guests' enthalpies in one metal were off by 0.43 eV, or 139% of their measured size. The median of three of our higher-energy boundaries stood for a polycrystal. Ours is the lowest site's energy at 0 K, while a measurement is made hot, and averages over many sites.", "clean_boundary": {"method": "r²SCAN", "crystal": "hcp", "disorientation_deg": 84.59, "energy_J_m2": 0.97, "excess_volume_A": 0.09, "work_of_separation_J_m2": 5.69, "roomiest_hole_radius_A": 1.89, "roomiest_hole_radius_in_the_bulk_A": 1.89, "repeat_in_coincidence_cells": 1, "found_by": "A search of 2,447 trials on interatomic potentials, ranked by the learned PET-MAD, varied the grains' slide, the boundary's number of atoms and its repeat, at the crystal's composition. r²SCAN relaxed the lowest candidates, and this is the lowest of those that ended soundly, or the simplest that ties with it."}, "in_the_perfect_crystal": [{"form": "interstitial", "r²SCAN": {"nearest_site_of_the_clean_cell_A": 1.89, "guest_to_neighbours_A": {"Ru": [1.93, 1.93, 1.93, 1.93, 1.93, 1.93]}, "guest_Voronoi_volume_A3": 7.2, "largest_move_of_the_host_A": 0.04, "guest_Bader_charge_e": -0.23}}, {"form": "interstitial", "r²SCAN": {"nearest_site_of_the_clean_cell_A": 1.63, "guest_to_neighbours_A": {"Ru": [1.73, 1.73, 1.74, 1.74]}, "guest_Voronoi_volume_A3": 8.0, "largest_move_of_the_host_A": 0.1, "guest_Bader_charge_e": -0.28, "above_the_lowest_eV": 0.48}}], "at_the_boundary": [{"form": "interstitial, 1.3 Å from the plane", "such_places_per_nm2": 11.68, "r²SCAN": {"nearest_site_of_the_clean_cell_A": 1.85, "guest_to_neighbours_A": {"Ru": [1.91, 1.91, 1.91, 1.92, 2.18, 2.18]}, "guest_Voronoi_volume_A3": 8.1, "largest_move_of_the_host_A": 0.07, "guest_Bader_charge_e": -0.23, "segregation_energy_eV": -0.09}}, {"form": "interstitial, on the plane", "such_places_per_nm2": 5.84, "r²SCAN": {"nearest_site_of_the_clean_cell_A": 1.8, "guest_to_neighbours_A": {"Ru": [1.85, 1.85, 1.98, 1.98, 2.05, 2.05]}, "guest_Voronoi_volume_A3": 7.7, "largest_move_of_the_host_A": 0.05, "guest_Bader_charge_e": -0.24, "segregation_energy_eV": -0.06}}, {"form": "interstitial, 3.2 Å from the plane", "such_places_per_nm2": 11.68, "r²SCAN": {"nearest_site_of_the_clean_cell_A": 1.88, "guest_to_neighbours_A": {"Ru": [1.92, 1.92, 1.92, 1.94, 1.94, 1.96]}, "guest_Voronoi_volume_A3": 7.2, "largest_move_of_the_host_A": 0.05, "guest_Bader_charge_e": -0.23, "segregation_energy_eV": 0.02}}, {"form": "interstitial, on the plane", "such_places_per_nm2": 5.84, "r²SCAN": {"nearest_site_of_the_clean_cell_A": 1.82, "guest_to_neighbours_A": {"Ru": [1.91, 1.93, 1.93, 1.93, 1.93, 1.95]}, "guest_Voronoi_volume_A3": 7.2, "largest_move_of_the_host_A": 0.09, "guest_Bader_charge_e": -0.23, "segregation_energy_eV": 0.06}}, {"form": "interstitial, 3.2 Å from the plane", "such_places_per_nm2": 11.68, "r²SCAN": {"nearest_site_of_the_clean_cell_A": 1.87, "guest_to_neighbours_A": {"Ru": [1.91, 1.91, 1.91, 1.92, 1.92, 1.96]}, "guest_Voronoi_volume_A3": 7.1, "largest_move_of_the_host_A": 0.05, "guest_Bader_charge_e": -0.23, "segregation_energy_eV": 0.07}}, {"form": "interstitial, 1.7 Å from the plane", "such_places_per_nm2": 11.68, "r²SCAN": {"nearest_site_of_the_clean_cell_A": 1.75, "guest_to_neighbours_A": {"Ru": [1.83, 1.85, 1.96, 1.96, 2.01, 2.01]}, "guest_Voronoi_volume_A3": 7.3, "largest_move_of_the_host_A": 0.07, "guest_Bader_charge_e": -0.23, "segregation_energy_eV": 0.13}}], "lowest_form": {"segregation_energy_eV": {"r²SCAN": -0.09, "PBEsol": -0.11, "RPBE": -0.08}, "agreement": "The methods agree on the sign. In r²SCAN, PBEsol and RPBE the boundary binds the guest. They span 0.03 eV, or 27% of the largest."}, "cohesion": {"method": "The cell is parted at the weakest cut that was found for the clean boundary (others may be as weak) by 13 Å of vacuum, with a dipole correction, and relaxed. The change in the work of separation is the guest's energy on the faces less that in its lowest form at the boundary (Rice and Wang's measure), so a positive one strengthens it and a negative one embrittles it. This is ideal brittle parting, with no plasticity, and it matters only as far as the guest gathers there. r²SCAN relaxed 6 of the potential's forms on the faces.", "lab_check": "This sort passed its lab check, of the sign of a guest's effect on cohesion in metals. Most of those measurements are loose, and the size of the change is unchecked.", "with_the_guest_in_its_lowest_form_on_or_just_under_either_face": {"form": "added, 1.1 Å beyond the outermost plane of a face", "r²SCAN": {"guest_to_neighbours_A": {"Ru": [1.78, 1.78]}, "largest_move_of_the_host_A": 0.08, "guest_Bader_charge_e": -0.3, "change_in_work_function_eV": 0.14, "segregation_energy_eV": -0.91}, "change_in_work_of_separation_eV_per_guest": {"r²SCAN": -0.82, "PBEsol": -0.71, "RPBE": -0.77}, "at_this_coverage": {"r²SCAN": {"J_m2": -0.19, "percent_of_the_clean_work": -3.4}}, "agreement": "The methods agree on the sign. In r²SCAN, PBEsol and RPBE it lowers the work of separation of the boundary. They span 0.11 eV, or 13% of the largest."}, "with_the_guest_left_where_that_cut_finds_it": {"form": "added, 0.4 Å beyond the outermost plane of a face", "r²SCAN": {"guest_to_neighbours_A": {"Ru": [1.9, 1.9, 1.93]}, "largest_move_of_the_host_A": 0.04, "guest_Bader_charge_e": -0.27, "change_in_work_function_eV": 0.02, "segregation_energy_eV": -0.82}, "change_in_work_of_separation_eV_per_guest": {"r²SCAN": -0.73, "PBEsol": -0.67, "RPBE": -0.67}, "at_this_coverage": {"r²SCAN": {"J_m2": -0.17, "percent_of_the_clean_work": -3.0}}, "agreement": "The methods agree on the sign. In r²SCAN, PBEsol and RPBE it lowers the work of this parting, which isn't the easiest. They span 0.06 eV, or 8% of the largest."}}, "structure": {"about": "The lowest form at the boundary, relaxed in r²SCAN, in Å, from the guest outwards. The boundary is normal to z.", "cell": [[5.408, 6.333, 0.0], [-5.408, 6.333, 0.0], [0.0, 0.0, 25.388]], "atoms": "H 0.00 0.00 0.00; Ru -1.38 -0.05 -1.32; Ru 1.38 -0.05 -1.32; Ru 0.00 -1.78 0.69; Ru 0.00 1.91 0.06; Ru -1.36 0.25 1.68; Ru 1.36 0.25 1.68; Ru 0.00 1.88 -2.60; Ru -1.36 -2.64 -1.27; Ru 1.36 -2.64 -1.27; Ru -2.71 1.86 0.04; Ru 2.71 1.86 0.04; Ru -2.71 -1.75 0.69; Ru 2.71 -1.75 0.69; Ru 0.00 -1.51 3.28; Ru 0.00 -1.75 -3.22; Ru -1.36 2.83 2.18; Ru 1.36 2.83 2.18; Ru 0.00 1.08 3.77; Ru -1.36 3.72 -1.27; Ru 1.36 3.72 -1.27; Ru -2.71 1.86 -2.58; Ru 2.71 1.86 -2.58; Ru -4.05 -0.03 -1.27; Ru 4.06 -0.03 -1.27; Ru -1.35 -3.50 2.18; Ru 1.35 -3.50 2.18; Ru -4.05 0.25 1.66; Ru 4.05 0.25 1.66; Ru -1.35 0.25 -4.19; Ru 1.35 0.25 -4.19; Ru 0.00 -4.48 0.04; Ru -2.70 -1.51 3.27; Ru 2.70 -1.51 3.27; Ru -2.70 -1.74 -3.22; Ru 2.70 -1.74 -3.23; Ru 0.00 4.59 0.69; Ru -2.70 1.08 3.77; Ru 2.70 1.08 3.77; Ru 0.00 -4.48 -2.58; Ru 1.35 -0.64 5.36; Ru -1.35 -0.64 5.36; Ru 0.00 4.59 -3.22; Ru -1.35 2.83 -4.72; Ru 1.35 2.83 -4.72; Ru 0.00 4.82 3.27; Ru -4.06 0.25 -4.19; Ru 4.06 0.25 -4.19; Ru -1.35 3.09 4.82; Ru 1.35 3.09 4.82; Ru -1.35 -3.24 4.81; Ru 1.35 -3.24 4.81; Ru 0.00 -1.51 -5.80; Ru -1.35 -3.50 -4.72; Ru 1.35 -3.50 -4.72; Ru 0.00 1.08 -6.30; Ru 0.00 -5.25 3.76; Ru 0.00 1.37 6.41; Ru -2.70 -1.51 -5.80; Ru 2.71 -1.51 -5.80; Ru 4.06 -0.64 5.35; Ru -4.06 -0.64 5.35; Ru -2.70 1.08 -6.30; Ru 2.70 1.08 -6.30; Ru 2.70 1.37 6.41; Ru -2.70 1.37 6.41; Ru 0.00 -2.37 6.90; Ru 0.00 4.83 -5.80; Ru -2.70 -2.37 6.90; Ru 2.70 -2.37 6.90; Ru 0.00 3.97 6.90; Ru -1.35 -0.64 -7.89; Ru 1.35 -0.64 -7.89; Ru -1.35 3.10 -7.35; Ru 1.35 3.10 -7.35; Ru 0.00 -4.96 6.41; Ru 1.35 -0.38 7.99; Ru -1.35 -0.38 7.99; Ru 1.35 -3.24 -7.34; Ru -1.35 -3.24 -7.34; Ru 0.00 -5.25 -6.29; Ru -4.06 -0.64 -7.89; Ru 4.06 -0.64 -7.89; Ru 1.35 2.20 8.51; Ru -1.35 2.20 8.51; Ru 4.06 -0.38 7.99; Ru -4.06 -0.38 7.99; Ru 0.00 1.37 -8.94; Ru 2.70 1.37 -8.94; Ru -2.70 1.37 -8.94; Ru 1.35 -4.13 8.51; Ru -1.35 -4.13 8.51; Ru 0.00 -2.13 9.48; Ru 0.00 -2.37 -9.43; Ru 2.70 -2.13 9.48; Ru -2.71 -2.13 9.48; Ru 2.70 -2.37 -9.43; Ru -2.71 -2.37 -9.43; Ru 0.00 0.60 10.12; Ru 0.00 -4.96 -8.94; Ru 0.00 3.97 -9.43; Ru 0.00 4.20 9.48; Ru 2.70 0.60 10.12; Ru -2.71 0.60 10.12; Ru 1.35 -0.38 -10.52; Ru -1.35 -0.38 -10.52; Ru 4.06 -0.38 -10.52; Ru -4.06 -0.38 -10.52; Ru 1.35 2.20 -11.04; Ru -1.35 2.20 -11.04; Ru 1.35 -1.25 11.43; Ru -1.35 -1.25 11.43; Ru 0.00 -5.74 10.12; Ru 1.35 2.49 11.43; Ru -1.35 2.49 11.43; Ru -1.35 -4.13 -11.04; Ru 1.35 -4.13 -11.04; Ru 1.35 -3.84 11.43; Ru -1.35 -3.84 11.43; Ru 4.06 -1.25 11.43; Ru -4.06 -1.25 11.43; Ru 0.00 -2.13 -12.01; Ru 2.70 -2.13 -12.01; Ru -2.71 -2.13 -12.01; Ru 0.00 0.60 -12.65; Ru 0.00 4.20 -12.01; Ru 2.70 0.60 -12.65; Ru -2.71 0.60 -12.65; Ru 0.00 -5.74 -12.65"}, "run_times": ["relaxations with the learned potential PET-MAD, which propose the guest's sites, 3 runs (96 to 128 atoms): 67 to 268 s each on 16 vCPUs (AMD EPYC).", "r²SCAN relaxation, 13 runs (96 to 129 atoms): 80 to 578 s each on 8 vCPUs (AMD EPYC).", "r²SCAN single point, with a search for lower electronic states, in the DFT code, 3 runs (96 to 97 atoms): 664 to 956 s each on 8 vCPUs (AMD EPYC).", "PBEsol stresses of the perfect crystal, for its lattice, in the DFT code (2 atoms): 13 s on 16 vCPUs (AMD EPYC).", "PBEsol single point, with a search for lower electronic states, in the DFT code, 2 runs (96 to 97 atoms): 562 to 578 s each on 8 vCPUs (AMD EPYC).", "RPBE stresses of the perfect crystal, for its lattice, in the DFT code (2 atoms): 13 s on 16 vCPUs (AMD EPYC).", "RPBE single point, with a search for lower electronic states, in the DFT code, 2 runs (96 to 97 atoms): 537 to 588 s each on 8 vCPUs (AMD EPYC, Intel Xeon).", "r²SCAN single point, with a search for lower electronic states, in the DFT code, 7 runs (128 to 129 atoms): 44 to 126 s each on one H200.", "r²SCAN single point, with a search for lower electronic states, in the DFT code, 3 runs (129 atoms): 45 to 80 s each on one H100.", "PBEsol single point, with a search for lower electronic states, in the DFT code, 3 runs (128 to 129 atoms): 25 to 45 s each on one H100.", "RPBE single point, with a search for lower electronic states, in the DFT code, 2 runs (129 atoms): 25 to 33 s each on one H200.", "RPBE single point, with a search for lower electronic states, in the DFT code, 3 runs (128 to 129 atoms): 28 to 41 s each on one H100.", "r²SCAN relaxation, 5 runs (128 to 129 atoms): 17 to 20 s each on one H100.", "r²SCAN relaxation, 3 runs (128 to 129 atoms): 13 to 23 s each on one H200.", "PBEsol single point, with a search for lower electronic states, in the DFT code, 2 runs (128 to 129 atoms): 33 to 34 s each on one H200."]}